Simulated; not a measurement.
{"formula": "CsAuP2S7", "space_group": "C2/c", "property": "orbital make-up of the electronic states", "method": {"name": "r²SCAN+rVV10, with Löwdin's projections of the states", "program": "our DFT code", "known_error": "In our tests on 61 crystals, our DFT code and VASP agreed within 0.05 eV on a centre and 1 point on a share nine times in ten, but another choice of orbitals often changes a share by 10 to 60% of itself, and typically moves a centre by 0.1 eV, or by 0.3 for an early metal's d and 0.7 for a metal's p."}, "notes": ["Our DFT code projects the states on free atoms' orbitals, made orthogonal by Löwdin's method, and our own script averages over energy, so counts and shares are approximate.", "A shell's centre is the mean energy of the middle 80% of its filled states, over all its element's atoms, and its marks are the means around their 10% and 90% points. Its count includes its share of the bonds, so a formally empty shell has one too.", "Energies are from the valence-band top, and states are counted down to −12 eV, or −17 for Cs 5p, P 3p and S 3p. A shell may have gaps between its marks, so its centre is a mean and needn't be a level. Weight in a distant band can pull a mark far out, and the centre too.", "The shares of the highest filled and the lowest empty state are means over any states that are degenerate with them. Those within 0.3 eV can differ, since a flatter band nearby can outweigh that state.", "The rest of the states lies in shells that aren't named, such as most elements' outer s, or in no orbital, as between the atoms. Most metals' empty p shells aren't projected on, so their neighbours' counts and shares take in part of that weight.", "The empty d shell of Cs isn't projected on, so the other atoms' shares take in part of that weight.", "These states are calculated without spin–orbit coupling, which would split Au 5d and Cs 5p.", "The remaining notes are on the crystal's structure and ground state.", "The gap in r²SCAN+rVV10 is typically 20 to 30% too narrow, by our tests."], "structure": {"cell": {"a": 8.433, "b": 9.241, "c": 14.744, "beta": 89.98}, "sites": [["Cs", "4e", 0, 0.2698, 0.25], ["Au", "4c", 0.25, 0.25, 0], ["P", "8f", 0.0137, 0.1631, 0.6358], ["S", "4e", 0, 0.6932, 0.25], ["S", "8f", 0.0174, 0.3111, 0.5306], ["S", "8f", 0.1901, 0.029, 0.6492], ["S", "8f", 0.2031, 0.0682, 0.8905]], "relaxed_in": "r²SCAN+rVV10", "starting_structure": "a guess, made by putting other elements into another crystal's structure, and relaxing or resizing it with learned potentials"}, "values": {"filled_shells": {"Cs 5p": {"electrons_per_atom": 6.0, "centre_eV": -7.11, "lower_mark_eV": -7.3, "upper_mark_eV": -6.7}, "Au 5d": {"electrons_per_atom": 9.1, "centre_eV": -4.16, "lower_mark_eV": -6.1, "upper_mark_eV": -2.2}, "P 3p": {"electrons_per_atom": 2.8, "centre_eV": null, "lower_mark_eV": null, "upper_mark_eV": -3.2}, "S 3p": {"electrons_per_atom": 4.5, "centre_eV": -2.28, "lower_mark_eV": -6.2, "upper_mark_eV": -0.3}}, "shares_within_0.3_eV_of_the_valence_band_top_percent": {"S 3p": 91, "Au 5d": 5, "P 3p": 1, "the rest": 3}, "shares_within_0.3_eV_of_the_conduction_band_bottom_percent": {"S 3p": 66, "Au 5d": 23, "P 3p": 3, "the rest": 8}, "shares_of_the_highest_filled_state_percent": {"S 3p": 90, "Au 5d": 6, "the rest": 3}, "shares_of_the_lowest_empty_state_percent": {"S 3p": 65, "Au 5d": 23, "P 3p": 3, "the rest": 10}}, "ground_state": {"method": "r²SCAN+rVV10", "program": "our DFT code", "energy_above_hull_meV_per_atom": 0, "magnetic_order": "none"}, "notes_on_the_results": {"notes": ["Part of P 3p lies far down, among the s bands, which pull its lower mark down to −13.0 eV, and can pull its centre too, which comes out at −7.37 eV, so neither is given as a value.", "The highest energy at which Cs 5p holds most of the states is −6.78 eV, and the next band begins 0.40 eV above that."]}, "run_times": {"this_property": ["Our DFT code, r²SCAN+rVV10 single point with density of states (22 atoms, 48 k-points, 324-point k-mesh for the density of states): 65 s on 16 vCPUs (Intel Xeon)."]}}